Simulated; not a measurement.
{"property": "nucleation of a metal on a surface: a small cluster, flat against heaped", "metal": "Mg", "atoms": 3, "substrate": "TiN(111), with a full layer of O in the places of the next N", "series": ["Mg clusters on TiN(111), with a full layer of O in the places of the next N, by the number of atoms", "Clusters of 3 atoms on TiN(111), with a full layer of O in the places of the next N, by the metal", "Clusters of 3 Mg atoms, by the substrate"], "slab": "The slab was cut from the bulk crystal, with 7 atomic layers, of which 4 are Ti. The lowest 3 are held at the bulk's places. A held layer of O covers its back. Its cell has 108 atoms. The full, ordered layer is an idealised ending.", "method": "Plane-wave PAW DFT, with a dipole correction, a 3×3 k-mesh and 0.15 eV of Gaussian smearing, from which the energies are extrapolated to none. r²SCAN+rVV10 (cutoff 570 eV) chose the structures. RPBE (510 eV) and PBEsol (510 eV) relaxed those again wherever they give a value, with no wider search. All are on r²SCAN+rVV10's lattice. In the DFT code each final energy had a search for lower electronic states with collinear spins, which doesn't try every magnetic order. There is no spin–orbit, zero-point or thermal term, and no vibrations were calculated. The free atom is in each method's lowest state, which needn't be the real atom's.", "search": "The learned potentials PET-MAD-S v1.6.0 and PET-OMat-S v1.0.0 (with D3) and a third one relaxed 370 random, grown and altered starts, and any that split or came within 4.3 Å of its periodic image was dropped. r²SCAN+rVV10 at 450 eV on a 2×2 k-mesh shifted off Γ began to relax 18 of their low structures, and went on with 6, of which 2 had the full settings. A potential also chose some of the relaxations' steps, but every structure here ends on DFT's own forces (at most 0.06 eV/Å, or 0.08 in the other relaxed methods).", "definitions": "A cluster is heaped if an atom sits on top of others, or stands over 1.2 Å above one and clearly further from the slab, so an upright one counts. Any other is called flat, and can be tilted, puckered or even three-dimensional. Either may be a saddle. One under which a bond of the slab has parted counts apart, as reacted. Reactions, alloying and defects weren't searched for. But for their difference, the energies are of the lower of flat and heaped, and a positive binding is a gain.", "known_errors": "This method missed our own marks against measurements. In r²SCAN+rVV10, dimers' binding on metals had a median error of 47% (0.09 eV; always guessing the measured median gives 34%), too strong in 6 of 14, with the right sign in 10 of 11 changes over 0.1 eV. Lone atoms' binding, nearly all on metals, had a median error of 26% (0.53 eV; always guessing the measured median gives 15%), too strong in 21 of 26, with the right sign in 48 of 62 changes over 0.1 eV. Whether the flat cluster of six is the lower gave the observed wetting in 50 of 59 pairs, and wrongly said 'wets' in 9 and 'does not wet' in 0, while guessing that metals alone are wetted gets 50. No nitride, silica or passivated face was among these. A search of twice the effort from another seed, on 25 random pairs of this sort, ended over 0.1 eV lower for 8 of 129 structures and as much higher for 1 (by at most 1.2 eV, or 11% of that one's binding against free atoms). It found 6 forms that the first hadn't, and missed 3. With a denser mesh (and a metal one layer thicker) or a wider sheet, the binding per atom of 12 clusters of four against free atoms moved by at most 0.09 eV (2%). Heaped less flat moved by at most 0.11 eV (10% of its mean size), but for one case whose new search missed the lowest heap, by 2.0 eV.", "energies_eV": {"heaped less flat, for the whole cluster (positive if flat is lower)": {"r²SCAN+rVV10": 1.5, "RPBE": 1.14, "PBEsol": 1.57}, "binding per atom, against lone adatoms": {"r²SCAN+rVV10": -0.23, "RPBE": -0.21, "PBEsol": -0.24}, "binding of the last atom, against a lone adatom": {"r²SCAN+rVV10": -0.27, "RPBE": -0.18, "PBEsol": -0.2}, "energy per atom over the bulk metal": {"r²SCAN+rVV10": -0.72, "RPBE": -0.5, "PBEsol": -0.67}, "binding per atom, against free atoms": {"r²SCAN+rVV10": 2.54, "RPBE": 1.83, "PBEsol": 2.39}}, "agreement_on_the_sign": {"heaped less flat, for the whole cluster (positive if flat is lower)": "all 3 methods agree", "binding per atom, against lone adatoms": "all 3 methods agree"}, "structures_in_r²SCAN+rVV10": {"surface_cell_ang": [[10.35, 0.0], [-5.17, 8.96]], "flat": {"shape": "planar", "raised_atoms": 0, "distances_between_neighbours_ang": [2.98, 2.98, 2.98], "each_atom's_nearest_in_the_slab_ang": ["O 2.01, O 2.07, O 2.07", "O 2.01, O 2.07, O 2.07", "O 2.01, O 2.07, O 2.07"], "heights_over_the_clean_slab's_highest_atom_but_H_ang": [1.38, 1.38, 1.38], "largest_move_of_a_slab_atom_but_H_ang": 0.21, "atoms'_Hirshfeld_moments_muB": [0.0, 0.0, 0.0], "moment_of_the_cell_muB": 0.0, "work_function_eV": 3.64, "binding_within_the_cluster_lifted_off_and_frozen_eV": 0.54, "binding_of_that_frozen_cluster_to_the_slab_eV": 7.08, "distance_to_its_periodic_image_ang": 7.9, "atoms_from_its_middle_ang": ["Mg 0.86 -1.49 0.00", "Mg 0.86 1.49 0.00", "Mg -1.72 0.00 0.00"], "nearest_slab_atoms_ang": ["O 1.66 -2.87 -1.21", "O 1.66 2.87 -1.21", "O -3.32 0.00 -1.21", "O 1.66 0.00 -1.19", "O -0.83 1.44 -1.19", "O -0.83 -1.44 -1.19", "Ti 2.64 -1.48 -2.38", "Ti -0.03 -3.03 -2.38", "Ti -2.60 1.54 -2.38", "Ti -2.60 -1.54 -2.38", "Ti 2.64 1.48 -2.38", "Ti -0.03 3.03 -2.38", "Ti 0.00 0.00 -2.51"]}, "heaped": {"shape": "planar", "raised_atoms": 1, "distances_between_neighbours_ang": [2.99, 3.0], "each_atom's_nearest_in_the_slab_ang": ["O 2.01, O 2.02, O 2.04", "O 2.05, O 2.07, O 2.09", "O 3.49"], "heights_over_the_clean_slab's_highest_atom_but_H_ang": [1.32, 1.39, 3.29], "largest_move_of_a_slab_atom_but_H_ang": 0.26, "bader_charge_e": 2.72, "atoms'_Hirshfeld_moments_muB": [0.3, 0.3, 0.2], "moment_of_the_cell_muB": 1.0, "work_function_eV": 3.31, "binding_within_the_cluster_lifted_off_and_frozen_eV": 0.26, "binding_of_that_frozen_cluster_to_the_slab_eV": 5.85, "distance_to_its_periodic_image_ang": 6.2, "atoms_from_its_middle_ang": ["Mg 0.43 2.24 -0.68", "Mg -0.43 -2.26 -0.61", "Mg -0.01 0.02 1.29"], "nearest_slab_atoms_ang": ["O 1.25 3.65 -1.86", "O -1.19 2.23 -1.88", "O 1.25 0.81 -1.88", "O -1.23 -3.65 -1.88", "O 1.19 -2.24 -1.89", "O -1.24 -0.84 -1.91", "Ti -0.43 -2.25 -3.19", "Ti -0.45 3.77 -3.03", "Ti 2.20 2.23 -3.03", "Ti -0.45 0.70 -3.03"]}}, "lone_adatom": {"binding_against_the_free_atom_eV": {"r²SCAN+rVV10": 2.77, "RPBE": 2.04, "PBEsol": 2.63}, "in_r²SCAN+rVV10": {"each_atom's_nearest_in_the_slab_ang": ["O 1.94, O 1.94, O 1.94"], "heights_over_the_clean_slab's_highest_atom_but_H_ang": [1.18], "largest_move_of_a_slab_atom_but_H_ang": 0.17, "bader_charge_e": 1.74, "atoms'_Hirshfeld_moments_muB": [0.0], "moment_of_the_cell_muB": 0.0, "work_function_eV": 3.69}}, "free_atom's_unpaired_electrons": {"r²SCAN+rVV10": 0.0, "RPBE": 0.0, "PBEsol": 0.0}, "bulk_metal_cohesive_energy_eV": {"r²SCAN+rVV10": 1.82, "RPBE": 1.33, "PBEsol": 1.72}, "clean_slab_in_r²SCAN+rVV10": {"work_function_eV": 5.64}, "other_runs": "Those of the lone adatom, the clean slab and the other references are in this pair's record of two atoms, and each smaller cluster's in its own.", "run_times": ["relaxations with a learned potential, and not DFT, 4 runs (111 atoms): 1 to 14 s each on one shared H100.", "search for a cluster's structures on the learned potential PET-MAD-S v1.6.0 (111 atoms): 456 s on 8 vCPUs (AMD EPYC).", "search for a cluster's structures on the learned potential PET-OMat-S v1.0.0 (111 atoms): 286 s on 8 vCPUs (Intel Xeon).", "r²SCAN+rVV10 points of a first look at a cluster, in the DFT code, 7 runs (111 atoms): 10 to 14 s each on one H100.", "r²SCAN+rVV10 points of a first look at a cluster (first steps chosen on PET-MAD-S v1.6.0, corrected to them), in the DFT code, 7 runs (111 atoms): 19 to 46 s each on one H100.", "r²SCAN+rVV10 points of a first look at a cluster (first steps chosen on PET-OMat-S v1.0.0, corrected to them), in the DFT code, 4 runs (111 atoms): 16 to 18 s each on one H100.", "r²SCAN+rVV10 points that relax a cluster (first steps chosen on PET-MAD-S v1.6.0, corrected to them), in the DFT code, 3 runs (111 atoms): 16 to 28 s each on one H100.", "r²SCAN+rVV10 points that relax a cluster, with the search for lower states (first steps chosen on PET-MAD-S v1.6.0, corrected to them), in the DFT code, 2 runs (111 atoms): 50 to 115 s each on one H100.", "RPBE points that relax a cluster, with the search for lower states (first steps chosen on PET-MAD-S v1.6.0, corrected to them), in the DFT code, 2 runs (111 atoms): 32 to 43 s each on one H100.", "PBEsol points that relax a cluster, with the search for lower states (first steps chosen on PET-MAD-S v1.6.0, corrected to them), in the DFT code, 2 runs (111 atoms): 32 to 41 s each on one H100.", "r²SCAN+rVV10 single points of a cluster lifted off its slab, with the search for lower states, in the DFT code, 2 runs (3 atoms): 10 to 12 s each on one H100."]}